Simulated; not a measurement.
{"material": "MgCu2", "structure_type": "space group Fd-3m", "space_group": "Fd-3m (227)", "method": "Plane-wave PAW DFT, on a perfect, fully ordered crystal. r²SCAN, PBEsol and RPBE each relaxed it at 0 K within its space group, and searched its primitive cell for a lower electronic or magnetic state. Each keeps its own lattice. The main method is r²SCAN, whose lattice and moments any further method takes, with no such search. Spin–orbit coupling is left out unless it's named. The values are thermal means at 295 K over the interpolated bands' Fermi surface, of both spins. ρλ is the resistivity times the mean free path if every state has the same path, and at equal specularity and reflection a lower one usually means that walls and grain boundaries cost less. Its mean is that of the mean conductivity. The ballistic conductance is per area of the named plane. Sheets are counted in the double-zone scheme where the space group sticks bands together. A separate HSE06 run did search for a lower state, and the doubts give its result. These values have no lab check of their own.", "conventional_cell_by_method": {"r²SCAN": {"a_A": 6.957}, "PBEsol": {"a_A": 6.9354}, "RPBE": {"a_A": 7.1284}}, "primitive_cell_in_r²SCAN": {"vectors_A": [[0.0, 3.4785, 3.4785], [3.4785, 0.0, 3.4785], [3.4785, 3.4785, 0.0]], "fractional_sites": [["Mg", 0.75, 0.75, 0.75], ["Mg", 0.5, 0.5, 0.5], ["Cu", 0.125, 0.125, 0.125], ["Cu", 0.125, 0.125, 0.625], ["Cu", 0.125, 0.625, 0.125], ["Cu", 0.625, 0.125, 0.125]]}, "by_method": {"r²SCAN": {"rho_lambda_1e-16_ohm_m2": 8.01, "ballistic_conductance_1e15_S_m2": {"(001)": 0.919, "(110)": 0.959, "(111)": 0.901, "mean over all planes": 0.936}, "area_of_both_spins_per_A2": 38.2, "mean_speed_1e5_m_s": 9.77, "states_per_eV_and_atom": 0.373}, "PBEsol": {"rho_lambda_1e-16_ohm_m2": 8.09, "ballistic_conductance_1e15_S_m2": {"(001)": 0.91, "(110)": 0.949, "(111)": 0.893, "mean over all planes": 0.927}, "area_of_both_spins_per_A2": 37.8, "mean_speed_1e5_m_s": 9.24, "states_per_eV_and_atom": 0.388}, "RPBE": {"rho_lambda_1e-16_ohm_m2": 8.53, "ballistic_conductance_1e15_S_m2": {"(001)": 0.867, "(110)": 0.898, "(111)": 0.847, "mean over all planes": 0.879}, "area_of_both_spins_per_A2": 35.8, "mean_speed_1e5_m_s": 9.48, "states_per_eV_and_atom": 0.38}, "r²SCAN with spin–orbit coupling": {"rho_lambda_1e-16_ohm_m2": 8.06, "ballistic_conductance_1e15_S_m2": {"(001)": 0.913, "(110)": 0.953, "(111)": 0.896, "mean over all planes": 0.93}, "area_of_both_spins_per_A2": 37.9, "mean_speed_1e5_m_s": 9.71, "states_per_eV_and_atom": 0.375}, "LAK": {"rho_lambda_1e-16_ohm_m2": 7.81, "ballistic_conductance_1e15_S_m2": {"(001)": 0.94, "(110)": 0.984, "(111)": 0.925, "mean over all planes": 0.96}, "area_of_both_spins_per_A2": 39.1, "mean_speed_1e5_m_s": 9.71, "states_per_eV_and_atom": 0.386}, "TASK": {"rho_lambda_1e-16_ohm_m2": 7.92, "ballistic_conductance_1e15_S_m2": {"(001)": 0.927, "(110)": 0.971, "(111)": 0.911, "mean over all planes": 0.947}, "area_of_both_spins_per_A2": 38.6, "mean_speed_1e5_m_s": 10.2, "states_per_eV_and_atom": 0.358}, "HSE06": {"rho_lambda_1e-16_ohm_m2": 7.73, "ballistic_conductance_1e15_S_m2": {"(001)": 0.961, "(110)": 0.99, "(111)": 0.937, "mean over all planes": 0.97}, "area_of_both_spins_per_A2": 39.6, "mean_speed_1e5_m_s": 12.2, "states_per_eV_and_atom": 0.308}}, "mean_rho_lambda": {"range_across_methods_as_percent_of_their_mean": 10.0, "over_copper's_in_the_same_functional": {"r²SCAN": 1.22, "PBEsol": 1.24, "RPBE": 1.23, "r²SCAN with spin–orbit coupling": 1.22, "LAK": 1.18, "TASK": 1.21, "HSE06": 1.17}}, "sheets_in_r²SCAN_at_0_K_with_at_least_1_percent_of_the_area": [{"copies": 1, "form": "open", "percent_of_the_area": 54.0, "mean_speed_1e5_m_s": 11.0}, {"copies": 1, "form": "open", "percent_of_the_area": 40.0, "mean_speed_1e5_m_s": 7.76}, {"copies": 3, "form": "closed, around electrons", "percent_of_the_area": 6.8, "mean_speed_1e5_m_s": 11.5}], "percent_of_the_projected_states_within_0.1_eV_of_the_Fermi_level_in_r²SCAN": {"Mg s": 14, "Mg p": 16, "Cu s": 18, "Cu p": 32, "Cu d": 21}, "notes_on_the_results": {"doubts": ["In HSE06 the program warned of a possible lower state, with a gap or unpaired spins, though true metals can get that warning too. A search of the primitive cell found none."]}, "run_times": ["r²SCAN relaxation of the crystal, with a search for lower electronic states, in the DFT code (6 atoms): 28 s on 32 vCPUs (AMD EPYC).", "PBEsol relaxation of the crystal, with a search for lower electronic states, in the DFT code (6 atoms): 20 s on 32 vCPUs (AMD EPYC).", "RPBE relaxation of the crystal, with a search for lower electronic states, in the DFT code (6 atoms): 35 s on 32 vCPUs (AMD EPYC).", "r²SCAN Fermi surface, in the DFT code (6 atoms): 79 s on 16 vCPUs (Intel Xeon).", "PBEsol Fermi surface, in the DFT code (6 atoms): 37 s on 16 vCPUs (Intel Xeon).", "RPBE Fermi surface, in the DFT code (6 atoms): 8 s on 16 vCPUs (Intel Xeon 6975P-C).", "r²SCAN with spin–orbit coupling Fermi surface, in the DFT code (6 atoms): 41 s on 16 vCPUs (Intel Xeon).", "LAK Fermi surface, in the DFT code (6 atoms): 19 s on 16 vCPUs (Intel Xeon).", "TASK Fermi surface, in the DFT code (6 atoms): 14 s on 16 vCPUs (Intel Xeon 6975P-C).", "HSE06 Fermi surface, in the DFT code (6 atoms): 52 s on 16 vCPUs (Intel Xeon).", "HSE06 Fermi surface after a search for lower electronic states, in the DFT code (6 atoms): 181 s on 16 vCPUs (Intel Xeon 6975P-C)."]}